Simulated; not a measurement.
{"reaction": "Hf(CH3O)(MeCp)2(CH3) + SiH3OH → Hf(OSiH3)(CH3O)(MeCp)(CH3) + MeCpH", "site": "SiH3OH stands for a lone silanol, in its smallest model. The surface is silica.", "what": "Exchange. It breaks Hf–C and H–O, and makes Hf–O and H–C.", "abbreviations": {"MeCpH": "1-methylcyclopentadiene, C6H8", "MeCp": "methylcyclopentadienyl, C6H7"}, "about": "In area-selective deposition, unwanted growth often starts at a few sites or flaws of the surface that should stay bare. This is one first reaction at such a site, of a precursor, a fragment of one, an inhibitor, a co-reactant or a by-product. The second reactant is a small molecule that stands for one site of a surface, and its other groups only cap the bonds that would go on into the solid. It's free in the gas, so it lacks the solid's stiffness, crowding and neighbouring sites, and a cap that bends round and binds can set a value or a trend. Each molecule is taken as a monomer, though some dimerise, as many of Al's do. The entropies and rates are those of two free molecules, so they don't give a chance of sticking to a surface. The reaction was listed by rule, so the same pair may react faster in another way, and its molecules may never have been made. A complex may be held by a cap, and needn't be the lowest. Formulas show which atoms were joined at the start, and no multiple bonds.", "method": {"program": "PySCF 2.15.1, in Gaussian basis sets with density fitting. Elements beyond Kr have scalar-relativistic core potentials, and lighter ones no relativity.", "search": "The learned potential OrbMol-v2 searched each molecule's shapes, conformers and spins. It sought the path from random guesses with the bonds half made, and by drawing the free molecules together, and followed each saddle down on both sides. Isomers of one complex are taken to interconvert freely.", "structures": "The lowest few forms of each molecule and the lowest path's saddles were relaxed in ωB97X-D3(BJ), in def2-TZVP with def2-SVP on C and H. So were that path's intermediates, and the reactants' complex and the deepest one where the potential binds them by over 34 kJ/mol, in one whole spin. That functional also gave the harmonic vibrations (by finite differences), the dipoles, the Mayer bond orders and the Hirshfeld charges, whose free atoms are spherical, spin-restricted Hartree–Fock ones.", "energies": "Single points on those structures in def2-TZVPD, with no counterpoise correction. ωB97M-V is the main method, and each molecule has the spin that is lowest in it. Open shells are unrestricted, and so is a singlet saddle, pair's complex or molecule with a partly filled d shell, where ωB97X-D3(BJ) finds that lower. Those states were tested for stability only in that functional, from which the others start. The d⁰ molecules of Cr, Ru and Os were tested too, unless a doubt says otherwise, but are taken as open shells only where all four functionals prefer that by 8 kJ/mol or more, since exact exchange favours it. Other singlet molecules are restricted and untested. r²SCAN has no exact exchange, and usually puts barriers too low. Spin–orbit coupling is left out, but for the levels of free O, OH and halogen atoms, which are from separate first-order PBE0 runs in our DFT code.", "thermal_terms": "Ideal gases at 1 bar, of rigid rotors with unscaled harmonic vibrations, each in one conformer. The entropy of modes under about 100 cm⁻¹ is damped by Grimme's formula. All the methods share these terms.", "rates": "Transition-state theory from the free reactants over each saddle, with Eckart's tunnelling. That is in series with their meeting, as hard spheres 5 Å across, and with the products' parting, by detailed balance with such a meeting (or for a single product, with its falling apart at kT/h). They're forward rates, in the limit of high pressure, with any complex in a steady state. An error of 10 kJ/mol changes one eightfold at 300 °C. The shared entropies' error can be tenfold too, and isn't in the spread."}, "known_errors": ["Against measurements on small molecules, ωB97M-V missed three of our five marks. Its reaction enthalpies are off by 7 kJ/mol on average (8%) in 27 cases with no transition metal, which passed, and by 20 (24%) in 14 with one, which missed. Its 16 rates of abstraction are off threefold on average, which passed. Its 12 other rates are off twentyfold, and their changes between like cases by 106%, which missed. The worst are its only two of transition metals: Ti(NMe2)4 with NH3 is ten million times too slow, for no known reason, and Fe(CO)4 with H2, which changes spin, 20,000 times too fast. Its 20 activation energies are off by 7 kJ/mol (42%), which missed. In that order CCSD(T), which lacks that Ti case, is off by 6%, 16%, elevenfold, eightfold and 21%. Four more cases have no calculated rate. Nearly all the rates are of silanes and germanes, and none is of Mo, W, Ru, Rh or Ir, nor of an exchange between centres, a silylation, an addition to an oxo or a transfer of O.", "In 47 random cases with a rate, most of them small, a separate search from other random starts gave one over ten times higher in 1 (2%), by 300,000 times, and over ten times lower in 2.", "DFT refines only the potential's lowest saddle for a stage, unless that fails. ", "No site's model was checked against a measurement on a surface. So a small difference between two sites may be chance."], "molecules": {"Hf(CH3O)(MeCp)2(CH3)": {"spin": "singlet", "reacting_bonds": ["Hf–C 2.50 Å, order 0.37; summed over that group's 5 donor atoms, 1.63"], "charges_e": ["Hf +0.56"], "dipole_D": 1.67, "symmetry_number": 1}, "SiH3OH": {"spin": "singlet", "reacting_bonds": ["H–O 0.96 Å, order 0.94"], "dipole_D": 1.35, "symmetry_number": 1}, "Hf(OSiH3)(CH3O)(MeCp)(CH3)": {"spin": "singlet", "reacting_bonds": ["Hf–O 1.97 Å, order 0.94"], "charges_e": ["Hf +0.71"], "dipole_D": 2.3, "symmetry_number": 1}, "MeCpH": {"spin": "singlet", "reacting_bonds": ["H–C 1.11 Å, order 0.92"], "dipole_D": 0.74, "symmetry_number": 1}}, "reaction_enthalpy_at_298_K_kJ_mol": {"ωB97M-V": -19.8, "PW6B95-D3(BJ)": -12.9, "PBE0-D3(BJ)": -22.3, "r²SCAN-D4": -29.4, "range": "16.5 kJ/mol, 78% of their mean size", "signs": "agree"}, "of_which_zero_point_kJ_mol": -4.5, "reaction_entropy_at_298_K_J_mol_K": 45.9, "ωB97M-V_reaction_free_energy_at_1_bar_kJ_mol": {"100 °C": -36.1, "200 °C": -39.3, "300 °C": -42.2, "400 °C": -44.9}, "paths": [{"whole_spin": "singlet", "tries": 208, "path": "The lowest found. A lower one may exist.", "stages": [{"saddle_between": "the reactants' complex and the products' complex, by descents on the potential, whose saddle is like this one", "imaginary_mode_cm-1": "1197i", "enthalpy_over_the_free_reactants_at_298_K_kJ_mol": {"ωB97M-V": 52.3, "PW6B95-D3(BJ)": 58.5, "PBE0-D3(BJ)": 43.1, "r²SCAN-D4": 32.1, "range": "26.4 kJ/mol, 57% of their mean size", "signs": "agree"}, "of_which_zero_point_kJ_mol": -9.6, "entropy_at_298_K_J_mol_K": -179.7, "parting": ["Hf–C 2.61 Å, order 0.37; summed over that group's 5 donor atoms, 0.70", "H–O 1.27 Å, order 0.34"], "forming": ["Hf–O 2.14 Å, order 0.55", "H–C 1.36 Å, order 0.51"], "charge_on_the_first_reactants_atoms_e": 0.13, "structure_Å": "Hf 0.00 0.00 0.00; C -1.14 -1.87 -0.58; H -1.10 -2.75 0.09; H -0.77 -2.20 -1.56; H -2.21 -1.61 -0.71; C 2.63 1.90 -1.19; H 3.70 2.01 -1.40; H 2.31 2.73 -0.55; H 2.08 1.98 -2.15; C 2.36 0.58 -0.53; C 2.32 0.33 0.87; H 2.47 1.09 1.64; C 2.04 -1.04 1.08; H 1.94 -1.54 2.05; C 1.88 -1.66 -0.19; H 1.64 -2.70 -0.37; C 2.07 -0.66 -1.18; H 2.00 -0.80 -2.26; C -3.76 1.88 2.39; H -3.52 2.86 1.95; H -4.22 2.08 3.38; H -4.52 1.40 1.75; C -2.54 1.02 2.52; C -2.33 -0.23 1.97; H -3.05 -0.79 1.38; C -0.99 -0.67 2.32; H -0.59 -1.67 2.15; C -0.40 0.31 3.11; H 0.60 0.28 3.56; C -1.30 1.43 3.17; H -1.22 2.27 3.87; C -0.69 0.83 -3.05; H 0.30 0.76 -3.53; H -1.18 1.76 -3.39; H -1.29 -0.03 -3.40; O -0.58 0.82 -1.66; O -0.41 1.95 0.77; H -0.81 1.87 1.98; Si -1.11 3.13 -0.16; H -2.41 2.71 -0.74; H -1.37 4.28 0.75; H -0.19 3.59 -1.23"}]}], "rates": {"°C": [100, 200, 300, 400], "log10_rate_constant_cm3_per_molecule_and_s": {"ωB97M-V": [-22.8, -21.3, -20.3, -19.6], "PW6B95-D3(BJ)": [-23.7, -22.0, -20.9, -20.1], "PBE0-D3(BJ)": [-21.5, -20.3, -19.5, -18.9], "r²SCAN-D4": [-20.0, -19.1, -18.5, -18.0], "range": [3.7, 2.9, 2.4, 2.1]}, "ωB97M-V_log10_chance_per_collision": [-13.3, -11.9, -11.0, -10.3], "ωB97M-V_limited_at_300_°C_by": "a saddle", "ωB97M-V_tunnelling_factor_at_the_highest_saddle": [2.8, 1.8, 1.5, 1.3]}, "run_times": ["search over shapes, conformers and spins, with the learned potential OrbMol-v2, 2 runs (28 to 36 atoms): 118 to 297 s each on 16 vCPUs (AMD EPYC).", "ωB97X-D3(BJ) relaxations and vibrations, and single points in four functionals, in PySCF, 2 runs (28 to 36 atoms): 3,244 to 8,254 s each on 16 vCPUs (AMD EPYC).", "search over shapes, conformers and spins, with the learned potential OrbMol-v2, 2 runs (6 to 14 atoms): 14 to 27 s each on 4 vCPUs (AMD EPYC).", "ωB97X-D3(BJ) relaxations and vibrations, and single points in four functionals, in PySCF, 2 runs (6 to 14 atoms): 55 to 354 s each on 4 vCPUs (AMD EPYC).", "search for a reaction's path, with the learned potential OrbMol-v2, 2 runs (42 atoms): 2,008 to 2,933 s each on 16 vCPUs (AMD EPYC, Intel Xeon).", "ωB97X-D3(BJ) saddle search and vibrations, and single points in four functionals, in PySCF (42 atoms): 7,283 s on 32 vCPUs (AMD EPYC).", "ωB97X-D3(BJ) relaxation of a complex, in PySCF (42 atoms): 5,800 s on 32 vCPUs (AMD EPYC)."]}